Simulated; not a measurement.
{"series": "Clusters of 4 atoms on Rh(111)", "what_changes": "the metal", "about": "These values are gathered from the members' own records, and the series may have further members that aren't given here. A pair of members is compared in the methods that have both. The methods disagree on it if two put it in opposite orders, each by more than any stated margin, and it's otherwise too close to tell if one is within that margin. Signs are counted likewise. A percentage is null where the mean size is within the margin. Agreement between methods doesn't show that they're right.", "quantities": [{"quantity": "heaped less flat, for the whole cluster (positive if flat is lower), in eV", "methods_and_checks": ["Slab DFT in our DFT code, on the lowest flat and heaped clusters that a search with learned potentials and DFT found. Each semilocal method relaxed those, and any hybrid's or VASP's values are single points. A positive binding is a gain. One that breaks or much stretches a bond of the slab counts as reacted, and is used only where no other was found, or where most clusters react. A cluster is heaped if an atom sits on top of others, or stands over 1.2 Å above one and clearly further from the slab, so an upright one counts. Any other is called flat, and can be tilted, puckered or even three-dimensional. Either may be a saddle. This method missed our own marks against measurements. In r²SCAN+rVV10, dimers' binding on metals had a median error of 47% (0.09 eV; always guessing the measured median gives 34%), too strong in 6 of 14, with the right sign in 10 of 11 changes over 0.1 eV. Lone atoms' binding, nearly all on metals, had a median error of 26% (0.53 eV; always guessing the measured median gives 15%), too strong in 21 of 26, with the right sign in 48 of 62 changes over 0.1 eV. Whether the flat cluster of six is the lower gave the observed wetting in 50 of 59 pairs, and wrongly said 'wets' in 9 and 'does not wet' in 0, while guessing that metals alone are wetted gets 50. No nitride, silica or passivated face was among these. The search can miss a form's lowest cluster, and the slab, its mesh or a sheet's cell can be too small. A search of twice the effort from another seed, on 25 random pairs whose surface mostly stays intact, ended over 0.1 eV lower for 8 of 129 structures and as much higher for 1 (by at most 1.2 eV, or 11% of that one's binding against free atoms). It found 6 forms that the first hadn't, and missed 3. With a denser mesh (and a metal one layer thicker) or a wider sheet, the binding per atom of 12 clusters of four against free atoms moved by at most 0.09 eV (2%). Heaped less flat moved by at most 0.11 eV (10% of its mean size), but for one case whose new search missed the lowest heap, by 2.0 eV."], "members": [{"member": "Ag", "note": "Its own record lists doubts.", "PBEsol": 0.8, "r²SCAN+rVV10": 0.9, "RPBE": 0.51}, {"member": "Al", "note": "Its own record lists doubts.", "PBEsol": 1.79, "r²SCAN+rVV10": 1.84, "RPBE": 1.45}, {"member": "Au", "note": "Its own record lists doubts.", "PBEsol": 0.59, "r²SCAN+rVV10": 0.67, "RPBE": 0.31}, {"member": "Bi", "note": "Its own record lists doubts.", "PBEsol": 3.38, "r²SCAN+rVV10": 3.58, "RPBE": 2.92}, {"member": "Co", "note": "Its own record lists doubts.", "PBEsol": 1.0, "r²SCAN+rVV10": 1.07, "RPBE": 0.71}, {"member": "Cu", "note": "Its own record lists doubts.", "PBEsol": 0.94, "r²SCAN+rVV10": 0.98, "RPBE": 0.66}, {"member": "Fe", "note": "Its own record lists doubts.", "PBEsol": 1.06, "r²SCAN+rVV10": 1.49, "RPBE": 0.86}, {"member": "In", "note": "Its own record lists doubts.", "PBEsol": 1.28, "r²SCAN+rVV10": 1.37, "RPBE": 0.93}, {"member": "Ir", "note": "Its own record lists doubts.", "PBEsol": 0.76, "r²SCAN+rVV10": 0.92, "RPBE": 0.5}, {"member": "Mg", "note": "Its own record lists doubts.", "PBEsol": 1.86, "r²SCAN+rVV10": 1.95, "RPBE": 1.51}, {"member": "Mn", "note": "Its own record lists doubts.", "PBEsol": 1.89, "r²SCAN+rVV10": 2.01, "RPBE": 1.67}, {"member": "Mo", "note": "A reacted structure lies 0.9 eV lower in PBEsol. Its own record lists doubts.", "PBEsol": 1.58, "r²SCAN+rVV10": 1.53, "RPBE": 1.21}, {"member": "Nb", "note": "Its own record lists doubts.", "PBEsol": 1.37, "r²SCAN+rVV10": 1.45, "RPBE": 1.14}, {"member": "Ni", "note": "Its own record lists doubts.", "PBEsol": 1.02, "r²SCAN+rVV10": 0.74, "RPBE": 0.65}, {"member": "Pd", "note": "Its own record lists doubts.", "PBEsol": 1.33, "r²SCAN+rVV10": 1.4, "RPBE": 1.02}, {"member": "Pt", "note": "Its own record lists doubts.", "PBEsol": 1.01, "r²SCAN+rVV10": 1.09, "RPBE": 0.78}, {"member": "Re", "note": "Its own record lists doubts.", "PBEsol": 1.19, "r²SCAN+rVV10": 1.22, "RPBE": 0.84}, {"member": "Rh", "note": "Its own record lists doubts.", "PBEsol": 1.06, "r²SCAN+rVV10": 1.4, "RPBE": 0.84}, {"member": "Ru", "note": "Its own record lists doubts.", "PBEsol": 1.37, "r²SCAN+rVV10": 1.38, "RPBE": 1.14}, {"member": "Sb", "note": "Its own record lists doubts.", "PBEsol": 3.12, "r²SCAN+rVV10": 3.16, "RPBE": 2.71}, {"member": "Sn", "note": "Its own record lists doubts.", "PBEsol": 1.88, "r²SCAN+rVV10": 1.95, "RPBE": 1.62}, {"member": "Ta", "note": "Its own record lists doubts.", "PBEsol": 1.55, "r²SCAN+rVV10": 1.61, "RPBE": 1.28}, {"member": "Ti", "note": "Its own record lists doubts.", "PBEsol": 3.65, "r²SCAN+rVV10": 3.44}, {"member": "W", "note": "Its own record lists doubts.", "PBEsol": 1.08, "r²SCAN+rVV10": 1.0, "RPBE": 0.65}, {"member": "Zn", "note": "Its own record lists doubts.", "PBEsol": 1.13, "r²SCAN+rVV10": 1.22, "RPBE": 0.86}], "agreement": {"margin": 0.05, "r²SCAN+rVV10 against PBEsol": {"on_each_member's_sign": {"agree": 25, "disagree": 0}, "on_each_pair's_order": {"agree": 258, "disagree": 13, "too_close_to_tell": 29}, "mean_difference": 0.0672, "mean_absolute_difference_as_percent_of_the_mean_size": 7.7, "mean_absolute_difference_in_changes_between_members_as_percent_of_their_mean_size": 17.7}, "RPBE against PBEsol": {"on_each_member's_sign": {"agree": 24, "disagree": 0}, "on_each_pair's_order": {"agree": 245, "disagree": 2, "too_close_to_tell": 29}, "mean_difference": -0.303, "mean_absolute_difference_as_percent_of_the_mean_size": 21.4, "mean_absolute_difference_in_changes_between_members_as_percent_of_their_mean_size": 12.0}}}, {"quantity": "binding per atom, against lone adatoms, in eV", "methods_and_checks": ["Slab DFT in our DFT code, on the lowest flat and heaped clusters that a search with learned potentials and DFT found. Each semilocal method relaxed those, and any hybrid's or VASP's values are single points. A positive binding is a gain. One that breaks or much stretches a bond of the slab counts as reacted, and is used only where no other was found, or where most clusters react. A cluster is heaped if an atom sits on top of others, or stands over 1.2 Å above one and clearly further from the slab, so an upright one counts. Any other is called flat, and can be tilted, puckered or even three-dimensional. Either may be a saddle. This method missed our own marks against measurements. In r²SCAN+rVV10, dimers' binding on metals had a median error of 47% (0.09 eV; always guessing the measured median gives 34%), too strong in 6 of 14, with the right sign in 10 of 11 changes over 0.1 eV. Lone atoms' binding, nearly all on metals, had a median error of 26% (0.53 eV; always guessing the measured median gives 15%), too strong in 21 of 26, with the right sign in 48 of 62 changes over 0.1 eV. Whether the flat cluster of six is the lower gave the observed wetting in 50 of 59 pairs, and wrongly said 'wets' in 9 and 'does not wet' in 0, while guessing that metals alone are wetted gets 50. No nitride, silica or passivated face was among these. The search can miss a form's lowest cluster, and the slab, its mesh or a sheet's cell can be too small. A search of twice the effort from another seed, on 25 random pairs whose surface mostly stays intact, ended over 0.1 eV lower for 8 of 129 structures and as much higher for 1 (by at most 1.2 eV, or 11% of that one's binding against free atoms). It found 6 forms that the first hadn't, and missed 3. With a denser mesh (and a metal one layer thicker) or a wider sheet, the binding per atom of 12 clusters of four against free atoms moved by at most 0.09 eV (2%). Heaped less flat moved by at most 0.11 eV (10% of its mean size), but for one case whose new search missed the lowest heap, by 2.0 eV."], "members": [{"member": "Ag", "note": "Its own record lists doubts.", "PBEsol": 0.21, "r²SCAN+rVV10": 0.21, "RPBE": 0.11}, {"member": "Al", "note": "Its own record lists doubts.", "PBEsol": 0.15, "r²SCAN+rVV10": 0.14, "RPBE": 0.15}, {"member": "Au", "note": "Its own record lists doubts.", "PBEsol": 0.23, "r²SCAN+rVV10": 0.21, "RPBE": 0.07}, {"member": "Bi", "note": "Its own record lists doubts.", "PBEsol": -0.02, "r²SCAN+rVV10": -0.01, "RPBE": -0.04}, {"member": "Co", "note": "Its own record lists doubts.", "PBEsol": 0.52, "r²SCAN+rVV10": 0.39, "RPBE": 0.44}, {"member": "Cu", "note": "Its own record lists doubts.", "PBEsol": 0.33, "r²SCAN+rVV10": 0.34, "RPBE": 0.25}, {"member": "Fe", "note": "Its own record lists doubts.", "PBEsol": 0.26, "r²SCAN+rVV10": 0.22, "RPBE": 0.21}, {"member": "In", "note": "Its own record lists doubts.", "PBEsol": 0.09, "r²SCAN+rVV10": 0.09, "RPBE": 0.01}, {"member": "Ir", "note": "Its own record lists doubts.", "PBEsol": 1.01, "r²SCAN+rVV10": 0.92, "RPBE": 0.81}, {"member": "Mg", "note": "Its own record lists doubts.", "PBEsol": -0.07, "r²SCAN+rVV10": -0.05, "RPBE": -0.01}, {"member": "Mn", "note": "Its own record lists doubts.", "PBEsol": 0.2, "r²SCAN+rVV10": 0.1, "RPBE": 0.16}, {"member": "Mo", "note": "A reacted structure lies 0.9 eV lower in PBEsol. Its own record lists doubts.", "PBEsol": 0.41, "r²SCAN+rVV10": 0.38, "RPBE": 0.34}, {"member": "Nb", "note": "Its own record lists doubts.", "PBEsol": -0.29, "r²SCAN+rVV10": -0.3, "RPBE": -0.29}, {"member": "Ni", "note": "Its own record lists doubts.", "PBEsol": 0.44, "r²SCAN+rVV10": 0.38, "RPBE": 0.35}, {"member": "Pd", "note": "Its own record lists doubts.", "PBEsol": 0.35, "r²SCAN+rVV10": 0.33, "RPBE": 0.22}, {"member": "Pt", "note": "Its own record lists doubts.", "PBEsol": 0.49, "r²SCAN+rVV10": 0.46, "RPBE": 0.33}, {"member": "Re", "note": "Its own record lists doubts.", "PBEsol": 1.02, "r²SCAN+rVV10": 1.05, "RPBE": 0.9}, {"member": "Rh", "note": "Its own record lists doubts.", "PBEsol": 0.67, "r²SCAN+rVV10": 0.67, "RPBE": 0.53}, {"member": "Ru", "note": "Its own record lists doubts.", "PBEsol": 0.97, "r²SCAN+rVV10": 0.7, "RPBE": 0.77}, {"member": "Sb", "note": "Its own record lists doubts.", "PBEsol": -0.03, "r²SCAN+rVV10": -0.04, "RPBE": -0.06}, {"member": "Sn", "note": "Its own record lists doubts.", "PBEsol": 0.09, "r²SCAN+rVV10": 0.08, "RPBE": 0.05}, {"member": "Ta", "note": "Its own record lists doubts.", "PBEsol": -0.26, "r²SCAN+rVV10": -0.24, "RPBE": -0.26}, {"member": "Ti", "note": "Its own record lists doubts.", "PBEsol": -0.3, "r²SCAN+rVV10": -0.27}, {"member": "W", "note": "Its own record lists doubts.", "PBEsol": 0.36, "r²SCAN+rVV10": 0.35, "RPBE": 0.28}, {"member": "Zn", "note": "Its own record lists doubts.", "PBEsol": 0.11, "r²SCAN+rVV10": 0.12, "RPBE": 0.06}], "agreement": {"margin": 0.04, "r²SCAN+rVV10 against PBEsol": {"on_each_member's_sign": {"agree": 23, "disagree": 0, "too_close_to_tell": 2}, "on_each_pair's_order": {"agree": 266, "disagree": 0, "too_close_to_tell": 34}, "mean_difference": -0.0284, "mean_absolute_difference_as_percent_of_the_mean_size": 10.9, "mean_absolute_difference_in_changes_between_members_as_percent_of_their_mean_size": 14.3}, "RPBE against PBEsol": {"on_each_member's_sign": {"agree": 20, "disagree": 0, "too_close_to_tell": 4}, "on_each_pair's_order": {"agree": 247, "disagree": 1, "too_close_to_tell": 28}, "mean_difference": -0.0775, "mean_absolute_difference_as_percent_of_the_mean_size": 23.1, "mean_absolute_difference_in_changes_between_members_as_percent_of_their_mean_size": 18.9}}}, {"quantity": "energy per atom over the bulk metal, in eV", "methods_and_checks": ["Slab DFT in our DFT code, on the lowest flat and heaped clusters that a search with learned potentials and DFT found. Each semilocal method relaxed those, and any hybrid's or VASP's values are single points. A positive binding is a gain. One that breaks or much stretches a bond of the slab counts as reacted, and is used only where no other was found, or where most clusters react. A cluster is heaped if an atom sits on top of others, or stands over 1.2 Å above one and clearly further from the slab, so an upright one counts. Any other is called flat, and can be tilted, puckered or even three-dimensional. Either may be a saddle. This method missed our own marks against measurements. In r²SCAN+rVV10, dimers' binding on metals had a median error of 47% (0.09 eV; always guessing the measured median gives 34%), too strong in 6 of 14, with the right sign in 10 of 11 changes over 0.1 eV. Lone atoms' binding, nearly all on metals, had a median error of 26% (0.53 eV; always guessing the measured median gives 15%), too strong in 21 of 26, with the right sign in 48 of 62 changes over 0.1 eV. Whether the flat cluster of six is the lower gave the observed wetting in 50 of 59 pairs, and wrongly said 'wets' in 9 and 'does not wet' in 0, while guessing that metals alone are wetted gets 50. No nitride, silica or passivated face was among these. The search can miss a form's lowest cluster, and the slab, its mesh or a sheet's cell can be too small. A search of twice the effort from another seed, on 25 random pairs whose surface mostly stays intact, ended over 0.1 eV lower for 8 of 129 structures and as much higher for 1 (by at most 1.2 eV, or 11% of that one's binding against free atoms). It found 6 forms that the first hadn't, and missed 3. With a denser mesh (and a metal one layer thicker) or a wider sheet, the binding per atom of 12 clusters of four against free atoms moved by at most 0.09 eV (2%). Heaped less flat moved by at most 0.11 eV (10% of its mean size), but for one case whose new search missed the lowest heap, by 2.0 eV."], "members": [{"member": "Ag", "note": "Its own record lists doubts.", "PBEsol": 0.08, "r²SCAN+rVV10": 0.09, "RPBE": -0.06}, {"member": "Al", "note": "Its own record lists doubts.", "PBEsol": -1.09, "r²SCAN+rVV10": -1.15, "RPBE": -0.95}, {"member": "Au", "note": "Its own record lists doubts.", "PBEsol": 0.12, "r²SCAN+rVV10": 0.14, "RPBE": -0.06}, {"member": "Co", "note": "Its own record lists doubts.", "PBEsol": 0.89, "r²SCAN+rVV10": 0.68, "RPBE": 0.72}, {"member": "Cu", "note": "Its own record lists doubts.", "PBEsol": 0.32, "r²SCAN+rVV10": 0.35, "RPBE": 0.21}, {"member": "Fe", "note": "Its own record lists doubts.", "PBEsol": 0.7, "r²SCAN+rVV10": 0.39, "RPBE": 0.49}, {"member": "Ir", "note": "Its own record lists doubts.", "PBEsol": 1.51, "r²SCAN+rVV10": 1.5, "RPBE": 1.28}, {"member": "Mg", "note": "Its own record lists doubts.", "PBEsol": -0.95, "r²SCAN+rVV10": -0.96, "RPBE": -0.73}, {"member": "Mo", "note": "A reacted structure lies 0.9 eV lower in PBEsol. Its own record lists doubts.", "PBEsol": 1.04, "r²SCAN+rVV10": 1.08, "RPBE": 0.98}, {"member": "Nb", "note": "Its own record lists doubts.", "PBEsol": 0.32, "r²SCAN+rVV10": 0.23, "RPBE": 0.31}, {"member": "Ni", "note": "Its own record lists doubts.", "PBEsol": 0.73, "r²SCAN+rVV10": 0.7, "RPBE": 0.59}, {"member": "Pd", "note": "Its own record lists doubts.", "PBEsol": 0.37, "r²SCAN+rVV10": 0.4, "RPBE": 0.18}, {"member": "Pt", "note": "Its own record lists doubts.", "PBEsol": 0.69, "r²SCAN+rVV10": 0.7, "RPBE": 0.45}, {"member": "Re", "note": "Its own record lists doubts.", "PBEsol": 1.68, "r²SCAN+rVV10": 1.71, "RPBE": 1.55}, {"member": "Rh", "note": "Its own record lists doubts.", "PBEsol": 1.05, "r²SCAN+rVV10": 0.95, "RPBE": 0.81}, {"member": "Ru", "note": "Its own record lists doubts.", "PBEsol": 1.44, "r²SCAN+rVV10": 1.38, "RPBE": 1.23}, {"member": "Ta", "note": "Its own record lists doubts.", "PBEsol": 0.49, "r²SCAN+rVV10": 0.46, "RPBE": 0.47}, {"member": "Ti", "note": "Its own record lists doubts.", "PBEsol": -0.97, "r²SCAN+rVV10": -1.05}, {"member": "W", "note": "Its own record lists doubts.", "PBEsol": 1.52, "r²SCAN+rVV10": 1.63, "RPBE": 1.47}, {"member": "Zn", "note": "Its own record lists doubts.", "PBEsol": -0.53, "r²SCAN+rVV10": -0.54, "RPBE": -0.55}], "agreement": {"margin": 0.04, "r²SCAN+rVV10 against PBEsol": {"on_each_member's_sign": {"agree": 20, "disagree": 0}, "on_each_pair's_order": {"agree": 177, "disagree": 1, "too_close_to_tell": 12}, "mean_difference": -0.036, "mean_absolute_difference_as_percent_of_the_mean_size": 7.8, "mean_absolute_difference_in_changes_between_members_as_percent_of_their_mean_size": 10.0}, "RPBE against PBEsol": {"on_each_member's_sign": {"agree": 17, "disagree": 2}, "on_each_pair's_order": {"agree": 160, "disagree": 1, "too_close_to_tell": 10}, "mean_difference": -0.105, "mean_absolute_difference_as_percent_of_the_mean_size": 17.5, "mean_absolute_difference_in_changes_between_members_as_percent_of_their_mean_size": 15.3}}}]}